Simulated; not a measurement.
{"formula": "Cs3AsO3S", "space_group": "P2_1/m", "property": "band gap", "method": {"name": "HSE06, without phonons or spin–orbit coupling, but for the values that name the coupling", "program": "dft", "known_error": "In our tests on crystals other than halides to which it gave 4 to 6 eV, HSE06 missed 14 measured band gaps by 0.4 eV on average, nearly always too narrow, and 28 edges of absorption by as much, either way."}, "values": {"band_gap_eV": 4.88, "gap_type": "direct", "valence_top_at": "Γ", "conduction_bottom_at": "Γ", "least_direct_gap_eV": 4.88, "band_gap_with_spin_orbit_eV": 4.87}, "structure": {"cell": {"a": 6.778, "b": 6.322, "c": 9.532, "beta": 98.47}, "sites": [["Cs", "2e", 0.1747, 0.25, 0.0279], ["Cs", "2e", 0.2367, 0.25, 0.5096], ["Cs", "2e", 0.7019, 0.25, 0.2413], ["As", "2e", 0.8139, 0.25, 0.7112], ["O", "2e", 0.7023, 0.25, 0.5406], ["O", "4f", 0.0411, 0.532, 0.2556], ["S", "2e", 0.5891, 0.25, 0.8551]], "relaxed_in": "r²SCAN+rVV10", "starting_structure": "a guess, made by putting other elements into another crystal's structure, and relaxing or resizing it with learned potentials"}, "ground_state": {"method": "r²SCAN+rVV10", "program": "dft", "energy_above_hull_meV_per_atom": 0, "band_gap_eV": 4.1, "magnetic_order": "none"}, "notes_on_the_results": {"notes": ["The gap with spin–orbit coupling is HSE06's, less the 0.01 eV that the coupling takes from the gap in r²SCAN on this structure."]}, "run_times": {"this_property": ["HSE06 single point with band energies (16 atoms, 18 k-points, bands at 7 k-points): 24 s on 16 vCPUs (Intel Xeon).", "r²SCAN single point (16 atoms, 24 k-points): 12 s on 4 vCPUs (AMD EPYC).", "r²SCAN single point (16 atoms, 96 k-points): 12 s on 16 vCPUs (Intel Xeon).", "r²SCAN single point with band energies (16 atoms, 24 k-points, bands at 72 k-points): 11 s on 16 vCPUs (AMD EPYC).", "r²SCAN single point with band energies (16 atoms, 24 k-points, bands at 11 k-points): 14 s on 4 vCPUs (AMD EPYC).", "r²SCAN+SOC single point with band energies (16 atoms, 24 k-points, with a search for the band edges over many further k-points): 18 s on 16 vCPUs (AMD EPYC).", "Together these used 19 vCPU-minutes.", "Of these, the runs added for a study of the band edges with spin–orbit coupling (methods run: r²SCAN, r²SCAN+SOC) used 13 vCPU-minutes.", "A calculation may also rest on runs that weren't added for it."]}}